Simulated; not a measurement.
{"formula": "Cs2LiCeAt6", "space_group": "Fm-3m", "property": "orbital make-up of the electronic states", "method": {"name": "r²SCAN+rVV10, with Löwdin's projections of the states", "program": "our DFT code", "known_error": "In our tests on 61 crystals, our DFT code and VASP agreed within 0.05 eV on a centre and 1 point on a share nine times in ten, but another choice of orbitals often changes a share by 10 to 60% of itself, and typically moves a centre by 0.1 eV, or by 0.3 for an early metal's d and 0.7 for a metal's p."}, "notes": ["Our DFT code projects the states on free atoms' orbitals, made orthogonal by Löwdin's method, and our own script averages over energy, so counts and shares are approximate.", "A shell's centre is the mean energy of the middle 80% of its filled states, over all its element's atoms, and its marks are the means around their 10% and 90% points. Its count includes its share of the bonds, so a formally empty shell has one too.", "Energies are from the valence-band top, and states are counted down to −12 eV, or −17 for Cs 5p, Ce 5d and At 6p. A shell may have gaps between its marks, so its centre is a mean and needn't be a level. Weight in a distant band can pull a mark far out, and the centre too.", "The shares of the highest filled and the lowest empty state are means over any states that are degenerate with them. Those within 0.3 eV can differ, since a flatter band nearby can outweigh that state.", "The rest of the states lies in shells that aren't named, such as most elements' outer s, or in no orbital, as between the atoms. Most metals' empty p shells aren't projected on, so their neighbours' counts and shares take in part of that weight.", "The empty d shell of Cs isn't projected on, so the other atoms' shares take in part of that weight.", "The d shell of Ce is wide enough to take in part of the neighbours' states, so its weight in the filled states can be too high.", "These states are calculated without spin–orbit coupling, which would split At 6p, Ce 4f and Cs 5p.", "The remaining notes are on the crystal's structure and ground state.", "Nearly all the compounds of At from which the hull is built are copies of like elements' compounds, so a missing competing phase is likelier than usual.", "r²SCAN leaves the 4f electron of trivalent Ce at the Fermi level, which can make an insulator a metal. A partly filled 4f shell has several states in r²SCAN, and a calculation can end in one that is up to 0.1 eV per atom above the lowest. Spin–orbit coupling, left out unless a result names it, is strong in At. In our r²SCAN tests it raised four astatides' formation energies by 0.2 eV per At atom, lowered KAtF₄'s by as much, and narrowed the astatides' gaps by up to 0.9 eV.", "r²SCAN+rVV10 can choose the wrong magnetic order, or give one to a crystal that really has none."], "caution": "The crystal's structure or ground state is in some doubt; see the notes after the results.", "values": {"filled_shells": {"Cs 5p": {"electrons_per_atom": 6.0, "centre_eV": -8.85, "lower_mark_eV": -8.9, "upper_mark_eV": -8.8}, "Ce 5d": {"electrons_per_atom": 1.8, "centre_eV": -3.01, "lower_mark_eV": -10.6, "upper_mark_eV": -1.8}, "Ce 4f": {"electrons_per_atom": 1.3, "centre_eV": -0.19, "lower_mark_eV": -1.6, "upper_mark_eV": 0.0}, "At 6p": {"electrons_per_atom": 5.5, "centre_eV": -2.18, "lower_mark_eV": -3.3, "upper_mark_eV": -1.2}}, "shares_within_0.3_eV_of_the_valence_band_top_percent": {"Ce 4f": 100}, "shares_within_0.3_eV_of_the_conduction_band_bottom_percent": {"Ce 4f": 94, "At 6p": 4, "the rest": 1}, "shares_of_the_highest_filled_state_percent": {"Ce 4f": 100}, "shares_of_the_lowest_empty_state_percent": {"Ce 4f": 97, "At 6p": 1, "the rest": 2}, "other_spins_edge_below_the_valence_band_top_eV": 0.86, "other_spins_edge_above_the_conduction_band_bottom_eV": 0.9, "top_and_bottom_have_opposite_spins": false}, "structure": {"cell": {"a": 12.36}, "sites": [["Cs", "8c", 0.25, 0.25, 0.25], ["Li", "4a", 0, 0, 0], ["Ce", "4b", 0.5, 0.5, 0.5], ["At", "24e", 0.2426, 0, 0]], "relaxed_in": "r²SCAN+rVV10", "starting_structure": "a guess, made by putting other elements into another crystal's structure, with its cell estimated from like compounds, by learned potentials and a fit to DFT's volumes"}, "ground_state": {"method": "r²SCAN+rVV10", "program": "our DFT code", "energy_above_hull_meV_per_atom": 13, "magnetic_order": "ferromagnetic", "kind_of_order_is_decided_in_this_method": false}, "notes_on_the_results": {"notes": ["The highest energy at which Cs 5p holds most of the states is −8.82 eV, and the next band begins 4.60 eV above that.", "The remaining notes are on the crystal's structure and ground state.", "The magnetic order is undecided, since the lowest states are too close to rank with confidence. The spins lie 8.7 Å or more apart and hardly couple, so they would be paramagnetic at all but the lowest temperatures.", "Beside the open 4f shell of trivalent Ce, the gap in r²SCAN+rVV10 usually opens at the 4f levels, and one of this size was typically a third of HSE06's in our tests."]}, "run_times": {"this_property": ["Our DFT code, r²SCAN+rVV10 single point with density of states, 2 runs (10 atoms, 8×8×8 k-mesh for the density of states, spin-polarised): 40 s (4×4×4 k-mesh) and 1.9 min (5×5×5 k-mesh) on 16 vCPUs (Intel Xeon)."]}}